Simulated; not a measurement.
{"material": "Pm-3m LaPb₃(111) on P2₁/c Ag₂SiS₃(10-1)", "family": "metals on semiconductors and insulators", "design": {"substrate": "Ag2SiS3", "film": "LaPb3", "fit": 1}, "method": "One abrupt interface between two stoichiometric slabs in vacuum, at 0 K, with the film strained to the substrate. Indices are on the axes of each space group's standard setting. Each crystal was relaxed beforehand in r²SCAN+rVV10 in VASP. The learned potential PET-MAD ranked its faces and endings, and with D3 chose the arrangement, and but for magnetic metals and some other magnets set the film's thinning and inner displacements and each slab's far face, which DFT holds as they are. r²SCAN+rVV10 in our DFT code (PAW, 480 eV, dipole correction) relaxed up to 6 Å on each side of the interface, and the same atoms of each slab alone, for up to three pairs of endings. The values are those of the pair with the highest work of separation less the cost of its two cuts, which is the potential's less what the bare slabs gain in DFT. Band edges are those of the unstrained bulk crystals in HSE06, plus any spin–orbit shift from r²SCAN in VASP, lined up by the atoms' potentials in each slab's middle, and followed to the interface along any field there.", "check_against_measurements": {"summary": "The barriers were compared with published measurements on 249 pairs, whatever face was measured and with a pair's two barriers related by its measured gap, and were 0.45 eV off for electrons and 0.53 for holes (root mean square), with the largest misses on wide gaps. Their differences between two substrates under one metal beat predicting none, though for electrons only narrowly without the gaps of over 5 eV, but those between two metals on one substrate didn't: they were 0.44 eV off against 0.38, though 70% of those measured at 0.2 eV or more had the right sign. The works were compared with those of 62 pairs, mostly from liquid drops on ceramics or glass and then raised by 28% (the median by which the solid metals' calculated surface energies exceed their liquids' measured surface tensions), and were 0.76 J/m² too high on average, most of all on nitrides, SiC and diamond, and their differences were worse than predicting none (1.04 against 0.54 J/m²). The dipole is unchecked. Where two metals' barriers were calculated to differ by 0.65 eV or more, the measured difference was typically a third of that, so a ranking of metals is the calculation's, and may not hold in real contacts. The 25 electron barriers that were calculated at 0.6 eV or less, with 1.5 eV or more for holes, were 0.5 eV too low on average. About a fifth of the library was added after this comparison: most of its magnets, ordered alloys and semimetals, every crystal of over 24 atoms, and those with Pr, Nd or a noble gas. Eleven electron barriers with those metals, seven of them Cr's, were then 0.77 eV off, or 0.43 without Cr on BN, which was 2.2 eV too low. Three more were stopped unfinished.", "properties": {"electron barrier": {"bar": "missed, with an error in a change of substrate of 0.63 eV, against a bar of 0.40 and 1.31 for predicting no change", "least_change_taken_as_resolved": "0.65 eV"}, "hole barrier": {"bar": "missed, with an error in a change of substrate of 0.80 eV, against a bar of 0.40 and 1.71 for predicting no change", "least_change_taken_as_resolved": "0.8 eV"}}, "failed": {"a barrier's change between two metals on one substrate": "an error of 0.44 eV, against a bar of 0.40 and 0.38 for predicting no change", "work of separation": "an error in a change of 1.04 J/m², against a bar of 0.45 and 0.54 for predicting no change"}}, "known_limit": "Against measurements of liquid metals on crystals with a gap, this method's works of separation did worse than predicting no change. They are those of ideal, clean faces, and can be many times the measured ones, above all on diamond, SiC and nitrides.", "warnings": ["Nothing tests how far the two crystals would react in time, or whether this interface could be grown. Other faces, endings or oxygen contents can give very different values."], "caution": "Some of these results are doubtful; see the notes after them.", "substrate": {"formula": "Ag2SiS3", "space_group": "P2_1/c", "lattice_lengths_A": [6.587, 6.612, 13.043], "face": "(10-1)", "cells_in_the_ending": 1, "outer_planes_before_relaxing": "Ag, S₂ at 0.7 Å, SiS at 1.4 Å, Ag₂ at 2.5 Å (the cut goes through a plane of S₃, and leaves it partly filled, with S₂)", "on_the_relaxed_bare_face": "each element's outermost atom lies at a depth of 0.0 Å for S, 0.1 Å for Ag and 0.8 Å for Si", "hse06_gap_eV": 2.51, "r2scan_rvv10_gap_without_spin_orbit_coupling_eV": 1.82, "spin_orbit_coupling_included": true, "bare_ionisation_energy_eV": 6.55, "bare_electron_affinity_eV": 4.04}, "film": {"formula": "LaPb3", "space_group": "Pm-3m", "lattice_lengths_A": [4.921, 4.921, 4.921], "face": "(111)", "cells_in_the_ending": 1, "outer_planes_before_relaxing": "LaPb₃, LaPb₃ at 2.8 Å", "on_the_relaxed_bare_face": "each element's outermost atom lies at a depth of 0.0 Å for Pb and 0.3 Å for La", "note": "The lattice lengths are the unstrained crystal's, and the bare levels the strained film's.", "bare_work_function_eV": 3.67}, "fit": "2 cells of LaPb₃(111) on 1 of Ag₂SiS₃(10-1), with [10-1] along [010], in 76.3 Å² and 112 atoms; the film is strained by −4.3% and −5.0% in the plane and +3.9% along its normal", "values": {"electron_barrier_eV": 0.22, "hole_barrier_eV": 2.29, "work_of_separation_J_per_m2": 0.49, "shortest_distance_across_A": 2.82, "interface_dipole_eV": -0.59}, "standard_errors": {"electron_barrier_eV": 0.2, "hole_barrier_eV": 0.2, "interface_dipole_eV": 0.2}, "definitions": {"electron_barrier_eV": "The substrate's conduction edge less the Fermi level.", "hole_barrier_eV": "The Fermi level less the substrate's valence edge.", "work_of_separation_J_per_m2": "The energy to part the interface into two relaxed slabs, with the film still strained.", "shortest_distance_across_A": "The shortest distance between an atom of the substrate and one of the film.", "interface_dipole_eV": "How far joining raises the film's levels against the substrate's, from where a common vacuum level puts them.", "standard_errors": "Rough allowances for tied endings, a field in a slab, charge in r²SCAN's bands or a semimetal's gap on the k-mesh. They aren't statistical, and leave out the method's own error."}, "search": ["the learned potential PET-MAD, with D3's dispersion, relaxed 32 placings, and has a work of separation of 0.59 J/m² for this one", "Ag₂SiS₃ ends, before relaxing and in one cell of its face, in Ag, S₂ at 0.7 Å, SiS at 1.4 Å, Ag₂ at 2.5 Å (the cut goes through a plane of S₃, and leaves it partly filled, with S₂)", "LaPb₃ ends, before relaxing and in one cell of its face, in LaPb₃, LaPb₃ at 2.8 Å"], "other_endings": [], "bonding": "shortest distance across 2.82 Å (Pb–Ag, the film's atom first); contacts within 1.17 times their covalent radii and 0.7 Å of both atoms' shortest: Pb–Ag 2.6 per nm² at 2.82–3.13 Å, La–S 2.6 per nm² at 3.05–3.16 Å, La–Ag 1.3 per nm² at 3.37 Å, La–Si 1.3 per nm² at 3.64 Å", "structure": {"cell_A": [[6.612, 0.0, 0.0], [0.0, 11.539, 0.0], [0.0, 0.0, 48.0]], "symbols": "Ag S S S Si Ag Ag Ag Si S S S S S S Si Ag Ag Ag Ag Si S S S S S S Si Ag Ag Ag Ag Si S S S S S S Si Ag Ag Ag Ag Si S S S S S S Si Ag Ag Ag Ag Si S S S S S S Si Ag Ag Ag Si S S S Ag La Pb Pb Pb La Pb Pb Pb La Pb Pb Pb La Pb Pb Pb La Pb Pb Pb La Pb Pb Pb La Pb Pb Pb La Pb Pb Pb La Pb Pb Pb La Pb Pb Pb", "substrate_atoms": 72, "positions_from_the_learned_potential_A": [[2.66, 9.86, 6.73], [4.88, 8.89, 6.65], [4.2, 0.82, 6.6], [0.83, 11.3, 7.29], [5.29, 10.81, 7.39], [3.35, 1.84, 8.67], [3.8, 8.37, 8.97], [0.91, 3.63, 9.75], [0.85, 11.02, 9.43], [5.34, 10.75, 9.63], [5.0, 3.42, 9.81], [5.48, 6.8, 9.99], [1.85, 9.32, 10.18], [1.56, 1.22, 10.41], [2.25, 5.5, 10.63], [4.41, 5.21, 10.75], [3.84, 0.48, 11.17], [0.19, 8.0, 11.76], [6.21, 2.49, 11.96], [2.57, 9.78, 12.6], [2.28, 5.27, 12.82], [4.44, 4.98, 12.94], [4.98, 9.27, 13.15], [4.6, 1.23, 13.37], [1.29, 3.56, 13.5], [1.68, 7.07, 13.72], [1.13, 11.35, 13.94], [5.59, 11.06, 14.06], [5.88, 6.56, 14.28], [3.08, 2.45, 15.04], [3.53, 8.25, 15.13], [0.73, 4.15, 15.89], [1.03, 11.18, 16.11], [5.48, 10.89, 16.23], [4.94, 3.64, 16.44], [5.32, 7.14, 16.66], [2.01, 9.47, 16.8], [1.63, 1.44, 17.02], [2.18, 5.72, 17.23], [4.33, 5.43, 17.35], [4.04, 0.93, 17.57], [0.22, 8.36, 18.33], [6.39, 2.62, 18.42], [2.57, 10.05, 19.18], [2.28, 5.55, 19.4], [4.44, 5.26, 19.52], [4.98, 9.55, 19.74], [4.6, 1.51, 19.96], [1.29, 3.84, 20.09], [1.68, 7.34, 20.31], [1.13, 0.09, 20.52], [5.59, 11.34, 20.64], [5.88, 6.84, 20.86], [2.89, 2.55, 21.48], [3.44, 8.66, 21.66], [0.51, 4.56, 22.27], [1.11, 11.4, 22.72], [5.56, 11.11, 22.85], [4.83, 3.87, 23.0], [5.12, 7.36, 23.25], [2.17, 9.82, 23.5], [1.71, 1.64, 23.69], [2.03, 5.9, 23.73], [4.17, 5.63, 23.93], [4.23, 1.44, 23.72], [0.37, 8.36, 24.47], [6.58, 3.14, 24.74], [2.03, 5.78, 25.9], [4.18, 5.41, 26.09], [0.91, 4.27, 26.78], [1.46, 7.64, 26.71], [5.42, 7.46, 26.95], [0.68, 2.36, 41.04], [5.66, 5.25, 41.4], [4.0, 2.35, 41.39], [2.34, 5.24, 41.39], [0.68, 6.22, 38.26], [2.38, 3.35, 38.37], [3.99, 6.17, 38.37], [5.61, 3.35, 38.38], [3.99, 4.3, 35.44], [5.65, 1.41, 35.44], [0.69, 4.3, 35.44], [2.34, 1.41, 35.44], [0.67, 2.38, 32.67], [5.63, 5.28, 32.35], [3.98, 2.47, 32.5], [2.3, 5.3, 32.41], [0.72, 6.17, 29.2], [2.37, 3.31, 29.62], [4.02, 6.29, 29.55], [5.6, 3.33, 29.57], [3.99, 8.13, 41.04], [2.35, 11.02, 41.4], [0.69, 8.12, 41.39], [5.64, 11.01, 41.39], [3.99, 0.45, 38.26], [5.68, 9.12, 38.37], [0.69, 0.4, 38.37], [2.3, 9.12, 38.38], [0.69, 10.07, 35.44], [2.34, 7.18, 35.44], [3.99, 10.07, 35.44], [5.65, 7.18, 35.44], [3.99, 8.16, 32.64], [2.26, 11.0, 32.48], [0.66, 8.15, 32.3], [5.64, 11.04, 32.57], [3.99, 0.46, 29.85], [5.57, 9.16, 29.32], [0.68, 0.5, 29.43], [2.29, 9.17, 29.57]], "relaxed_positions_A": [[2.66, 9.86, 6.73], [4.88, 8.89, 6.65], [4.2, 0.82, 6.6], [0.83, 11.3, 7.29], [5.29, 10.81, 7.39], [3.35, 1.84, 8.67], [3.8, 8.37, 8.97], [0.91, 3.63, 9.75], [0.85, 11.02, 9.43], [5.34, 10.75, 9.63], [5.0, 3.42, 9.81], [5.48, 6.8, 9.99], [1.85, 9.32, 10.18], [1.56, 1.22, 10.41], [2.25, 5.5, 10.63], [4.41, 5.21, 10.75], [3.84, 0.48, 11.17], [0.19, 8.0, 11.76], [6.21, 2.49, 11.96], [2.57, 9.78, 12.6], [2.28, 5.27, 12.82], [4.44, 4.98, 12.94], [4.98, 9.27, 13.15], [4.6, 1.23, 13.37], [1.29, 3.56, 13.5], [1.68, 7.07, 13.72], [1.13, 11.35, 13.94], [5.59, 11.06, 14.06], [5.88, 6.56, 14.28], [3.08, 2.45, 15.04], [3.53, 8.25, 15.13], [0.73, 4.15, 15.89], [1.03, 11.18, 16.11], [5.48, 10.89, 16.23], [4.94, 3.64, 16.44], [5.32, 7.14, 16.66], [2.01, 9.47, 16.8], [1.63, 1.44, 17.02], [2.18, 5.72, 17.23], [4.33, 5.43, 17.35], [4.04, 0.93, 17.57], [0.22, 8.36, 18.33], [6.39, 2.62, 18.42], [2.57, 10.05, 19.18], [2.28, 5.55, 19.4], [4.44, 5.26, 19.52], [4.98, 9.55, 19.74], [4.6, 1.51, 19.96], [1.29, 3.84, 20.09], [1.68, 7.34, 20.31], [1.13, 0.09, 20.52], [5.59, 11.34, 20.64], [5.88, 6.84, 20.86], [2.92, 2.6, 21.52], [3.44, 8.65, 21.72], [0.58, 4.48, 22.36], [1.09, 11.41, 22.73], [5.53, 11.13, 22.83], [4.85, 3.86, 22.98], [5.16, 7.36, 23.21], [2.1, 9.8, 23.52], [1.68, 1.68, 23.66], [2.04, 5.94, 23.72], [4.18, 5.64, 23.92], [4.2, 1.45, 23.8], [0.31, 8.35, 24.64], [6.49, 3.14, 24.83], [2.06, 5.8, 25.91], [4.22, 5.44, 26.06], [0.96, 4.26, 26.77], [1.52, 7.65, 26.74], [5.28, 7.59, 27.03], [0.72, 2.39, 41.0], [5.69, 5.28, 41.36], [4.03, 2.38, 41.35], [2.37, 5.27, 41.35], [0.71, 6.25, 38.22], [2.41, 3.39, 38.33], [4.02, 6.2, 38.33], [5.64, 3.38, 38.34], [4.03, 4.33, 35.4], [5.68, 1.45, 35.4], [0.72, 4.33, 35.4], [2.37, 1.45, 35.4], [0.7, 2.39, 32.59], [5.66, 5.28, 32.35], [4.0, 2.48, 32.42], [2.32, 5.31, 32.4], [0.73, 6.16, 29.29], [2.38, 3.28, 29.55], [4.01, 6.26, 29.57], [5.61, 3.31, 29.5], [4.02, 8.16, 41.0], [2.38, 11.05, 41.36], [0.72, 8.15, 41.35], [5.68, 11.04, 41.35], [4.02, 0.48, 38.22], [5.71, 9.16, 38.33], [0.72, 0.43, 38.33], [2.33, 9.15, 38.34], [0.72, 10.1, 35.4], [2.37, 7.22, 35.4], [4.03, 10.1, 35.4], [5.68, 7.22, 35.4], [4.04, 8.16, 32.56], [2.29, 11.01, 32.45], [0.7, 8.18, 32.37], [5.66, 11.07, 32.52], [4.02, 0.42, 29.78], [5.58, 9.12, 29.38], [0.69, 0.52, 29.34], [2.26, 9.16, 29.58]], "largest_force_eV_per_A": 0.017}, "notes_on_the_results": {"warnings": ["Ag₂SiS₃'s bare levels, and so the dipole, are those of its partly filled plane, and may be far from a real surface's. So may the line-up, where the crystals hardly bond.", "The Fermi level has reached r²SCAN's own conduction band, whose carriers hold it back, so the barriers are less sure. The edges are read just behind the relaxed atoms."]}, "run_times": ["structure search with the learned potential PET-MAD and D3 (112 atoms): 231 s on 16 vCPUs (AMD EPYC).", "r²SCAN+rVV10 potentials and edges of a bulk crystal in our DFT code (24 atoms): 13 s on 16 vCPUs (AMD EPYC).", "HSE06 band edges of a bulk crystal in our DFT code (24 atoms): 30 s on 60 vCPUs (AMD EPYC).", "r²SCAN+rVV10 relaxation of a slab in our DFT code, 3 runs (40 to 112 atoms): 92 to 667 s each on 16 vCPUs (AMD EPYC, Intel Xeon).", "r²SCAN+rVV10 single point of a slab in our DFT code (112 atoms): 164 s on 60 vCPUs (AMD EPYC).", "r²SCAN+rVV10 single point of a slab in our DFT code, 2 runs (40 to 72 atoms): 63 to 84 s each on 16 vCPUs (AMD EPYC, Intel Xeon)."]}